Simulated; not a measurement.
{"title": "Ordered monolayers of R–COOH (R = butyl) on bare NiAl(110)", "method": "Plane-wave PAW DFT in VASP 6.6.1, at 0 K with no vibrations. rev-vdW-DF2 relaxed the structures, and r²SCAN+rVV10, optB88-vdW and BEEF-vdW are single points on those. The three vdW-DFs use VASP's recommended PAW datasets at 500 eV, and r²SCAN+rVV10 harder ones at 600 eV. The single points have real-space projectors, a dipole correction and on a metal a finer mesh of k-points than the relaxations. Smearing is Gaussian, of 0.15 eV on a metal and otherwise 0.03, and energies are extrapolated to none. At each density, rigid molecules with extended chains were packed from random starts, the learned potential PET-MAD-S with D3 relaxed and varied the best of those, and DFT relaxed the lowest few. The free molecule is the lowest of up to four conformers, with its chain extended.", "known_errors": "This kind of calculation missed our marks against measured monolayers, each of which was compared at its measured density, or else at the one with the lowest energy per molecule. For 33 layers the change of work function was off by 0.5 to 0.6 eV (69 to 87%, by the functional), mostly too negative, which is about as poor as guessing one value. Only 8 of those were measured from a clean face, and there rev-vdW-DF2 was off by 0.4 eV (56%). The tilts of 22 were off by 23° (109%), mostly too large. The thicknesses of 13 were off by 18%, and the densities of 18 by 19%, both mostly too small. The energies are unchecked. A second, harder search of 55 random layers found a packing over 0.1 eV lower for 3 of them, by up to 0.3 eV (16%). It moved their changes of work function, which depend strongly on the packing, by about 0.14 eV (12%) on average, and by up to 1.6 eV. Finer k-points moved 16 layers' energies by at most 0.02 eV (0.3% on average). The layer is a perfect crystal with at most three molecules in its cell, on a flat face. So small a cell can space the heads unevenly, which overstates a layer's crowding. A real layer has disordered chains, domains and pinholes, and may rebuild the face, as thiolates do on Cu, Ag and Au by binding adatoms. The search started from the stated form of the head, with acidic protons free to move, so another form may be lower. No barrier to forming the layer, or to its falling apart, was calculated. The energies leave out the entropy that a gas loses on binding, and any solvent, so they don't by themselves say which density forms. ", "face": {"name": "bare NiAl(110)", "made": "The slab was cut from the bulk crystal, with 4 atomic layers. The lowest 2 are held at the bulk's places. It keeps the lattice constants of r²SCAN+rVV10, and was relaxed again in each layer's own cell."}, "molecule": {"formula": "C₅H₁₀O₂", "smiles": "OC(=O)CCCC", "R": "butyl"}, "equation": "R–COOH → RCOO* + ½ H₂", "notation": "* marks what is on the face, and a negative energy is downhill from the clean face and the gas. A tilt is from the face's normal, and the thickness runs from the clean face's highest atom to each molecule's highest, both other than H, and is averaged over the cell's molecules. The change of work function is that of the vacuum level over the face, against that under the slab.", "layers": [{"molecules_per_nm²": 4.33, "area_per_molecule_Å²": 23.1, "molecules_in_the_cell": 1, "k_points": "9×9", "energy_of_the_equation_per_molecule_eV": {"rev-vdW-DF2": -1.79, "r²SCAN+rVV10": -1.76, "optB88-vdW": -2.07, "BEEF-vdW": -1.63}, "energy_per_area_in_rev-vdW-DF2_eV_per_nm²": -7.7, "change_of_work_function_eV": {"rev-vdW-DF2": -1.85, "r²SCAN+rVV10": -2.01, "optB88-vdW": -1.84, "BEEF-vdW": -1.77}, "work_function_of_the_clean_slab_eV": {"rev-vdW-DF2": 4.97, "r²SCAN+rVV10": 4.9, "optB88-vdW": 4.91, "BEEF-vdW": 4.93}, "tilt_of_each_tail_degrees": [44], "thickness_Å": 6.7, "gauche_bonds_within_the_cell's_tails": 0, "each_molecule's_bonds_to_the_face_Å": ["O–Al 1.90, O–Al 1.91"], "packings_relaxed_with_the_potential": 76, "DFT's_other_packings_above_it_eV_per_molecule": [0.05]}, {"molecules_per_nm²": 3.46, "area_per_molecule_Å²": 28.9, "molecules_in_the_cell": 2, "k_points": "5×6", "energy_of_the_equation_per_molecule_eV": {"rev-vdW-DF2": -1.75, "r²SCAN+rVV10": -1.74, "optB88-vdW": -2.02, "BEEF-vdW": -1.52}, "energy_per_area_in_rev-vdW-DF2_eV_per_nm²": -6.0, "change_of_work_function_eV": {"rev-vdW-DF2": -1.54, "r²SCAN+rVV10": -1.67, "optB88-vdW": -1.53, "BEEF-vdW": -1.47}, "work_function_of_the_clean_slab_eV": {"rev-vdW-DF2": 4.89, "r²SCAN+rVV10": 4.86, "optB88-vdW": 4.88, "BEEF-vdW": 4.89}, "tilt_of_each_tail_degrees": [59, 93], "thickness_Å": 5.3, "gauche_bonds_within_the_cell's_tails": 0, "each_molecule's_bonds_to_the_face_Å": ["O–Al 1.88, O–Al 1.93", "O–Al 1.88, O–Al 1.91"], "packings_relaxed_with_the_potential": 80, "DFT's_other_packings_above_it_eV_per_molecule": [0.2]}], "between_the_densities": {"molecules_per_nm²_with_the_lowest_energy_per_molecule": {"rev-vdW-DF2": 4.33, "r²SCAN+rVV10": 4.33, "optB88-vdW": 4.33, "BEEF-vdW": 4.33}, "one_density_is_within_0.05_eV_of_the_lowest_in_every_method": true, "energy_of_each_added_molecule_eV": {"from 3.46 to 4.33 per nm²": {"rev-vdW-DF2": -2.0, "r²SCAN+rVV10": -1.9, "optB88-vdW": -2.2, "BEEF-vdW": -2.1}}, "note": "An added molecule's energy is a small difference between two layers, which magnifies their errors several times."}, "structure_of_one_layer": {"molecules_per_nm²": 4.33, "cell_Å": [[-2.857, 4.041, 0.0], [-2.857, -4.041, 0.0], [0.0, 0.0, 36.0]], "atoms_Å": ["Ni -2.86 2.02 1.00 held", "Al -4.29 0.00 1.00 held", "Ni 0.00 0.00 3.02 held", "Al -1.43 -2.02 3.02 held", "Ni -2.86 -2.02 5.13", "Al -1.43 0.00 5.01", "Ni -2.86 0.04 6.89", "Al -1.44 2.04 7.39", "Ni -2.86 -2.02 1.00 held", "Al -1.43 0.00 1.00 held", "Ni -2.86 0.00 3.02 held", "Al -1.43 2.02 3.02 held", "Ni -2.86 2.03 5.04", "Al -4.28 0.00 5.01", "Ni -0.00 -0.02 6.88", "Al -1.42 -2.00 7.36", "O -3.98 -2.11 9.27", "C -2.84 -2.26 9.83", "O -1.72 -2.12 9.23", "C -2.83 -2.71 11.27", "C -1.44 -2.87 11.88", "C -1.49 -3.46 13.29", "C -0.09 -3.64 13.90", "H -3.38 -3.67 11.28", "H -3.46 -2.01 11.85", "H -0.83 -3.51 11.22", "H -0.92 -1.89 11.90", "H -2.10 -2.82 13.95", "H -2.00 -4.44 13.25", "H -0.14 -4.09 14.90", "H 0.54 -4.28 13.26", "H 0.42 -2.67 13.99"]}, "run_times": ["rev-vdW-DF2 relaxation of a molecule in VASP, with the learned potential PET-MAD-S choosing the steps, 2 runs (17 atoms): 191 to 204 s each on 32 vCPUs (AMD EPYC).", "single points of a molecule in VASP, in rev-vdW-DF2, optB88-vdW, BEEF-vdW (17 atoms): 233 s on 32 vCPUs (AMD EPYC).", "single points of a molecule in VASP, in r²SCAN+rVV10 (17 atoms): 247 s on 32 vCPUs (Intel Xeon).", "rev-vdW-DF2 relaxation of a molecule in VASP, with the learned potential PET-MAD-S choosing the steps (2 atoms): 160 s on 8 vCPUs (AMD EPYC).", "single points of a molecule in VASP, in rev-vdW-DF2, optB88-vdW, BEEF-vdW (2 atoms): 206 s on 8 vCPUs (AMD EPYC).", "single points of a molecule in VASP, in r²SCAN+rVV10 (2 atoms): 183 s on 8 vCPUs (AMD EPYC).", "search over packings with the learned potential PET-MAD-S and D3 (32 atoms): 142 s on 16 vCPUs (Intel Xeon).", "rev-vdW-DF2 relaxation in VASP, with the learned potential PET-MAD-S choosing the steps, 9 runs (16 to 40 atoms): 434 to 2,116 s each on 16 vCPUs (AMD EPYC).", "single points in VASP, in rev-vdW-DF2, optB88-vdW, BEEF-vdW, 6 runs (16 to 40 atoms): 1,174 to 3,293 s each on 16 vCPUs (AMD EPYC, Intel Xeon).", "single points in VASP, in r²SCAN+rVV10, 4 runs (16 to 72 atoms): 2,633 to 12,899 s each on 32 vCPUs (AMD EPYC, Intel Xeon).", "single points in VASP, in rev-vdW-DF2, with spin (32 atoms): 537 s on 16 vCPUs (Intel Xeon).", "search over packings with the learned potential PET-MAD-S and D3 (72 atoms): 470 s on 32 vCPUs (AMD EPYC).", "rev-vdW-DF2 relaxation in VASP, with the learned potential PET-MAD-S choosing the steps, 3 runs (72 atoms): 988 to 1,778 s each on 32 vCPUs (AMD EPYC, Intel Xeon).", "single points in VASP, in rev-vdW-DF2, optB88-vdW, BEEF-vdW, 2 runs (72 atoms): 2,144 to 2,880 s each on 32 vCPUs (AMD EPYC).", "single points in VASP, in rev-vdW-DF2, with spin (72 atoms): 957 s on 32 vCPUs (AMD EPYC)."]}